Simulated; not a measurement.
{"formula": "Mg9In4", "space_group": "I4/m", "property": "plasma frequency and Fermi velocity", "method": {"name": "r²SCAN", "program": "The DFT code and BoltzTraP2 26.3.1", "known_error": "In our tests on 28 metals, its plasma frequencies missed the measured ones by 13% in the median and were mostly too high, most of all in the magnets Fe and FeSn, at 1.7 and 2.6 times the measured."}, "notes": ["BoltzTraP2 interpolated the bands from 5966 irreducible k-points. The sums over the Fermi surface are at 300 K, without spin–orbit coupling. The plasma frequency is Drude's, unscreened. All electrons are taken to have one mean free path λ, which isn't calculated. Correlations that make electrons heavier are left out."], "structure": {"cell": {"a": 11.391, "c": 4.501}, "sites": [["Mg", "2a", 0, 0, 0], ["Mg", "8h", 0.0829, 0.3853, 0], ["Mg", "8h", 0.3098, 0.5509, 0], ["In", "8h", 0.1429, 0.7682, 0]], "relaxed_in": "r²SCAN", "starting_structure": "a guess, made by putting other elements into another crystal's structure, and relaxing or resizing it with learned potentials"}, "values": {"plasma_frequency_eV": 6.55, "rms_fermi_velocity_1e5_m_per_s": 10.1, "resistivity_times_mean_free_path_1e-16_ohm_m2": 12.1, "lowest_plasma_frequency_eV": 6.35, "highest_plasma_frequency_eV": 6.91, "resistivity_times_mean_free_path_along_best_axis_1e-16_ohm_m2": 10.9, "resistivity_times_mean_free_path_along_worst_axis_1e-16_ohm_m2": 12.8}, "ground_state": {"method": "r²SCAN", "program": "dft", "energy_above_hull_meV_per_atom": 21, "magnetic_order": "none"}, "notes_on_the_results": {"notes": ["The plasma frequency is 6.35 eV in the ab plane and 6.91 along c, with a root mean square of 6.55. On their own k-mesh, these sums have 0.36 states per eV and atom at the Fermi level.", "The resistivity times λ is 12.8 × 10⁻¹⁶ Ω m² in the ab plane and 10.9 along c, with a harmonic mean of 12.1."]}, "run_times": {"this_property": ["r²SCAN single point with band energies, 15 runs (13 atoms, 160 k-points): from 9 s (bands at 50 k-points) to 83 s (bands at 1,492 k-points) on 16 vCPUs, summing to 7.2 min.", "BoltzTraP2, band interpolation and Boltzmann transport, 5 runs (13 atoms, 12 bands): from 14 s (294 irreducible k-points) to 34 s (2,129 irreducible k-points) on 4 vCPUs, summing to 1.9 min.", "BoltzTraP2, band interpolation and Boltzmann transport (13 atoms, 12 bands, 5,966 irreducible k-points): 2.6 min on 32 vCPUs (AMD EPYC).", "Together these used 3.4 vCPU-hours."]}}